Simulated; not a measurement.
{"material": "amorphous Si₅₇Al₃₃Y₁₀ oxide", "family": "silicate, aluminate and oxynitride glasses", "design": {"Al": 33, "Mg": 0, "Sr": 0, "La": 0, "Y": 10, "Sc": 0, "Ta": 0, "Ti": 0, "nitrogen": 0}, "nominal_atomic_percent": {"Si": 20.47, "Al": 11.85, "Y": 3.59, "O": 64.09}, "method": "One small cell of this glass, which a learned potential quenched from the melt. r²SCAN in the DFT code relaxed the atoms without spin, in a cell whose volume the potential had set, and HSE06 was run on the result. A gap lies between a cell's highest filled and lowest empty levels at Γ, so tail and defect states count. The formation energy is from the elements' crystals and O₂ and N₂ molecules, with no correction. The quench is many orders of magnitude faster than any real melt's, and the glass has no hydrogen or pores, so a deposited film may be denser or lighter. This composition may crystallise or unmix when it is really melted.", "check_against_measurements": "None of these values has been checked against measurements.", "atoms_in_the_cell": {"Al": 10, "O": 50, "Si": 16, "Y": 2}, "shows_crystalline_order": false, "formation_energy_ev_per_atom": -3.028, "r2scan_gap_ev": 4.799, "hse06_gap_ev": 5.898, "relaxation": {"converged": true, "steps": 6, "energy_change_ev": -0.095, "largest_force_left_ev_per_angstrom": 0.043}, "structure_from_the_learned_potential": {"cubic_cell_side_angstrom": 10.254, "positions_angstrom": {"Al": [[4.393, 6.442, 8.307], [1.661, 9.043, 5.456], [9.543, 3.311, 2.805], [8.879, 8.884, 6.256], [5.849, 2.489, 4.106], [5.859, 9.109, 7.046], [3.758, 0.765, 4.844], [5.067, 4.292, 1.222], [7.106, 2.485, 1.186], [1.487, 3.098, 5.035]], "O": [[3.509, 6.948, 9.685], [4.947, 9.913, 5.759], [3.283, 1.74, 8.6], [4.492, 2.516, 5.308], [7.31, 9.636, 3.333], [8.679, 1.91, 1.967], [4.83, 2.865, 0.114], [5.206, 4.927, 8.815], [0.675, 0.623, 2.152], [7.675, 7.119, 2.484], [3.594, 5.13, 1.399], [6.363, 3.031, 7.725], [3.165, 7.65, 1.996], [5.244, 8.398, 3.651], [3.538, 5.575, 6.94], [7.533, 3.337, 9.921], [9.597, 0.668, 10.028], [8.562, 4.601, 2.32], [6.465, 5.326, 0.917], [7.175, 9.28, 5.782], [7.396, 2.956, 4.782], [8.969, 9.708, 7.875], [2.335, 1.839, 3.918], [1.915, 4.762, 5.111], [5.315, 7.628, 7.564], [1.861, 2.584, 6.722], [6.258, 10.002, 8.534], [3.587, 6.608, 4.392], [2.852, 9.268, 4.103], [1.303, 6.282, 0.567], [9.979, 2.993, 4.538], [5.937, 3.139, 2.413], [0.911, 3.227, 2.244], [0.227, 8.318, 9.592], [8.946, 9.31, 1.572], [1.851, 7.422, 6.076], [1.198, 0.255, 8.404], [7.669, 5.407, 8.252], [8.967, 2.08, 6.825], [5.334, 0.798, 3.754], [8.92, 6.388, 0.383], [2.555, 0.23, 6.249], [6.898, 0.947, 0.386], [9.064, 4.648, 6.243], [10.218, 5.895, 8.451], [4.419, 0.142, 0.098], [8.78, 7.216, 6.651], [2.727, 1.735, 1.118], [6.456, 8.732, 0.816], [0.001, 9.397, 5.372]], "Si": [[7.535, 8.669, 2.078], [0.059, 6.7, 9.881], [2.124, 1.18, 7.502], [8.731, 3.155, 5.681], [9.505, 0.542, 1.429], [2.652, 6.098, 5.632], [8.968, 5.821, 7.368], [6.71, 4.256, 8.802], [1.724, 1.863, 2.354], [10.148, 9.745, 8.964], [6.063, 9.626, 4.414], [3.696, 7.962, 3.494], [2.914, 6.489, 0.843], [3.811, 1.643, 10.209], [7.891, 5.823, 1.515], [5.961, 9.966, 10.161]], "Y": [[4.232, 3.463, 7.236], [7.824, 1.447, 8.452]]}}, "structure_relaxed_by_dft": {"cubic_cell_side_angstrom": 10.254, "positions_angstrom": {"Al": [[4.403, 6.446, 8.313], [1.655, 9.025, 5.455], [9.552, 3.327, 2.807], [8.899, 8.895, 6.242], [5.856, 2.493, 4.107], [5.867, 9.078, 7.052], [3.77, 0.731, 4.855], [5.051, 4.305, 1.212], [7.115, 2.505, 1.183], [1.49, 3.097, 5.024]], "O": [[3.546, 6.975, 9.702], [4.964, 9.909, 5.775], [3.264, 1.722, 8.595], [4.49, 2.522, 5.302], [7.343, 9.651, 3.353], [8.686, 1.919, 1.954], [4.792, 2.871, 0.109], [5.213, 4.919, 8.798], [0.656, 0.613, 2.185], [7.701, 7.129, 2.497], [3.566, 5.117, 1.392], [6.345, 3.011, 7.699], [3.202, 7.642, 2.017], [5.278, 8.387, 3.671], [3.512, 5.572, 6.966], [7.505, 3.355, 9.906], [9.625, 0.681, 10.026], [8.533, 4.588, 2.326], [6.435, 5.37, 0.966], [7.187, 9.289, 5.792], [7.394, 2.971, 4.795], [8.944, 9.737, 7.874], [2.343, 1.829, 3.904], [1.933, 4.747, 5.107], [5.35, 7.575, 7.519], [1.849, 2.571, 6.716], [6.246, 9.985, 8.549], [3.597, 6.608, 4.42], [2.876, 9.251, 4.124], [1.311, 6.312, 0.572], [9.977, 2.988, 4.536], [5.927, 3.136, 2.401], [0.92, 3.237, 2.245], [0.193, 8.31, 9.568], [8.92, 9.314, 1.536], [1.813, 7.401, 6.068], [1.181, 0.229, 8.365], [7.676, 5.381, 8.211], [8.964, 2.119, 6.834], [5.354, 0.793, 3.768], [8.921, 6.362, 0.383], [2.576, 0.218, 6.252], [6.893, 0.964, 0.379], [9.103, 4.673, 6.216], [10.227, 5.894, 8.449], [4.421, 0.144, 0.111], [8.8, 7.235, 6.666], [2.696, 1.715, 1.106], [6.432, 8.739, 0.846], [0.014, 9.451, 5.388]], "Si": [[7.527, 8.673, 2.092], [0.059, 6.691, 9.878], [2.113, 1.165, 7.486], [8.738, 3.182, 5.681], [9.497, 0.541, 1.42], [2.646, 6.094, 5.642], [8.984, 5.83, 7.356], [6.704, 4.243, 8.749], [1.705, 1.852, 2.356], [10.128, 9.744, 8.958], [6.084, 9.625, 4.429], [3.73, 7.948, 3.516], [2.928, 6.504, 0.852], [3.799, 1.628, 10.208], [7.884, 5.831, 1.524], [5.965, 9.973, 10.176]], "Y": [[4.199, 3.47, 7.233], [7.805, 1.449, 8.437]]}}, "run_times": ["a learned potential's quench at 7 K/ps in LAMMPS, 4 melts to a run, 4 runs (401 atoms): 4,497 to 4,529 s each on 4 vCPUs (AMD EPYC).", "a learned potential's quench of 6 small cells in LAMMPS (78 atoms): 224 s on 4 vCPUs (AMD EPYC).", "r²SCAN relaxation, 6 runs (78 atoms): 16 to 79 s each on 16 vCPUs (AMD EPYC, Intel Xeon).", "r²SCAN single point, 6 runs (78 atoms): 6 to 12 s each on 16 vCPUs (AMD EPYC).", "HSE06 single point, 6 runs (78 atoms): 13 to 21 s each on 16 vCPUs (AMD EPYC, Intel Xeon)."]}